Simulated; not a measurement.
{"series": "Reactions with CH3CH(CH3)OH in the gas: protolysis, by its H–CH3CH(CH3)O, at a precursor's Cl", "what_changes": "the precursor, which may be a fragment of one or the product of its earlier exchanges, and may never have been made", "about": "These values are gathered from the members' own records, and the series may have further members that aren't given here. A pair of members is compared in the methods that have both. The methods disagree on it if two put it in opposite orders, each by more than any stated margin, and it's otherwise too close to tell if one is within that margin. Signs are counted likewise. A percentage is null where the mean size is within the margin. Agreement between methods doesn't show that they're right.", "quantities": [{"quantity": "the reaction's enthalpy at 298 K, in kJ/mol", "methods_and_checks": ["Single points in def2-TZVPD in PySCF, on ωB97X-D3(BJ) structures (or in a few cases ωB97X-V's) that the learned potential OrbMol-v2 proposed, with harmonic thermal terms. Each is one reaction of free molecules in the gas, which was listed by rule, and the pair may react faster in another way. Against measurements on small molecules, ωB97M-V missed three of our five marks. Its reaction enthalpies are off by 7 kJ/mol on average (8%) in 27 cases with no transition metal, which passed, and by 20 (24%) in 14 with one, which missed. Its 16 rates of abstraction are off threefold on average, which passed. Its 12 other rates are off twentyfold, and their changes between like cases by 106%, which missed. The worst are its only two of transition metals: Ti(NMe2)4 with NH3 is ten million times too slow, for no known reason, and Fe(CO)4 with H2, which changes spin, 20,000 times too fast. Its 20 activation energies are off by 7 kJ/mol (42%), which missed. In that order CCSD(T), which lacks that Ti case, is off by 6%, 16%, elevenfold, eightfold and 21%. Four more cases have no calculated rate. Nearly all the rates are of silanes and germanes, and none is of Mo, W, Ru, Rh or Ir, nor of an exchange between centres, a silylation, an addition to an oxo or a transfer of O."], "members": [{"member": "AlCl3 + CH3CH(CH3)OH → Al(CH3CH(CH3)O)Cl2 + HCl", "note": "Its own record has doubts.", "ωB97M-V": 11.3, "PW6B95-D3(BJ)": 12.2, "PBE0-D3(BJ)": 16.0, "r²SCAN-D4": 12.6}, {"member": "BCl3 + CH3CH(CH3)OH → BCl2OCH(CH3)2 + HCl", "ωB97M-V": -72.2, "PW6B95-D3(BJ)": -70.2, "PBE0-D3(BJ)": -66.1, "r²SCAN-D4": -68.8}, {"member": "Co(tmeda)Cl2 + CH3CH(CH3)OH → Co(CH3CH(CH3)O)(tmeda)Cl + HCl (tmeda is tetramethylethylenediamine, C6H16N2) (Co(tmeda)Cl2 as a quartet) (Co(CH3CH(CH3)O)(tmeda)Cl as a quartet)", "ωB97M-V": 87.9, "PW6B95-D3(BJ)": 88.2, "PBE0-D3(BJ)": 92.2, "r²SCAN-D4": 81.0}, {"member": "CoCl2 + CH3CH(CH3)OH → Co(CH3CH(CH3)O)Cl + HCl (CoCl2 as a quartet) (Co(CH3CH(CH3)O)Cl as a quartet)", "ωB97M-V": 57.6, "PW6B95-D3(BJ)": 57.3, "PBE0-D3(BJ)": 57.2, "r²SCAN-D4": 43.6}, {"member": "CrO2Cl2 + CH3CH(CH3)OH → CrO2(CH3CH(CH3)O)Cl + HCl", "ωB97M-V": -13.6, "PW6B95-D3(BJ)": -12.2, "PBE0-D3(BJ)": -11.6, "r²SCAN-D4": -18.8}, {"member": "CuCl + CH3CH(CH3)OH → Cu(CH3CH(CH3)O) + HCl", "note": "Its own record has doubts.", "ωB97M-V": 121.9, "PW6B95-D3(BJ)": 119.0, "PBE0-D3(BJ)": 120.2, "r²SCAN-D4": 103.4}, {"member": "GeCl4 + CH3CH(CH3)OH → GeCl3OCH(CH3)2 + HCl", "ωB97M-V": 12.5, "PW6B95-D3(BJ)": 16.3, "PBE0-D3(BJ)": 18.2, "r²SCAN-D4": 12.4}, {"member": "HfCl4 + CH3CH(CH3)OH → Hf(CH3CH(CH3)O)Cl3 + HCl", "ωB97M-V": -11.9, "PW6B95-D3(BJ)": -9.2, "PBE0-D3(BJ)": -7.0, "r²SCAN-D4": -8.6}, {"member": "InCl3 + CH3CH(CH3)OH → In(CH3CH(CH3)O)Cl2 + HCl", "ωB97M-V": 73.1, "PW6B95-D3(BJ)": 74.0, "PBE0-D3(BJ)": 76.0, "r²SCAN-D4": 69.6}, {"member": "IrCl(CO)3 + CH3CH(CH3)OH → Ir(CH3CH(CH3)O)(CO)3 + HCl", "ωB97M-V": 88.3, "PW6B95-D3(BJ)": 87.6, "PBE0-D3(BJ)": 88.7, "r²SCAN-D4": 76.3}, {"member": "IrCl3 + CH3CH(CH3)OH → Ir(CH3CH(CH3)O)Cl2 + HCl (IrCl3 as a triplet)", "note": "Its own record has doubts.", "ωB97M-V": 7.7, "PW6B95-D3(BJ)": 13.9, "PBE0-D3(BJ)": 18.9, "r²SCAN-D4": 16.4}, {"member": "MoCl4 + CH3CH(CH3)OH → Mo(CH3CH(CH3)O)Cl3 + HCl (MoCl4 as a triplet) (Mo(CH3CH(CH3)O)Cl3 as a triplet)", "note": "Its own record has doubts.", "ωB97M-V": -0.3, "PW6B95-D3(BJ)": 5.3, "PBE0-D3(BJ)": 6.6, "r²SCAN-D4": 4.4}, {"member": "MoCl5 + CH3CH(CH3)OH → Mo(CH3CH(CH3)O)Cl4 + HCl", "ωB97M-V": -62.3, "PW6B95-D3(BJ)": -51.2, "PBE0-D3(BJ)": -50.7, "r²SCAN-D4": -52.5}, {"member": "MoO2Cl2 + CH3CH(CH3)OH → MoO2(CH3CH(CH3)O)Cl + HCl", "ωB97M-V": -6.2, "PW6B95-D3(BJ)": -3.6, "PBE0-D3(BJ)": -2.5, "r²SCAN-D4": -6.2}, {"member": "MoOCl3 + CH3CH(CH3)OH → MoO(CH3CH(CH3)O)Cl2 + HCl", "note": "Its own record has doubts.", "ωB97M-V": -13.4, "PW6B95-D3(BJ)": -9.7, "PBE0-D3(BJ)": -8.0, "r²SCAN-D4": -10.4}, {"member": "MoOCl4 + CH3CH(CH3)OH → MoO(CH3CH(CH3)O)Cl3 + HCl", "ωB97M-V": -47.3, "PW6B95-D3(BJ)": -39.5, "PBE0-D3(BJ)": -38.6, "r²SCAN-D4": -41.7}, {"member": "NbCl5 + CH3CH(CH3)OH → Nb(CH3CH(CH3)O)Cl4 + HCl", "note": "Its own record has doubts.", "ωB97M-V": -48.9, "PW6B95-D3(BJ)": -39.6, "PBE0-D3(BJ)": -38.7, "r²SCAN-D4": -40.5}, {"member": "Ni(tmeda)Cl2 + CH3CH(CH3)OH → Ni(CH3CH(CH3)O)(tmeda)Cl + HCl (tmeda is tetramethylethylenediamine, C6H16N2) (Ni(tmeda)Cl2 as a triplet) (Ni(CH3CH(CH3)O)(tmeda)Cl as a triplet)", "ωB97M-V": 94.8, "PW6B95-D3(BJ)": 95.1, "PBE0-D3(BJ)": 99.9, "r²SCAN-D4": 90.5}, {"member": "NiCl2 + CH3CH(CH3)OH → Ni(CH3CH(CH3)O)Cl + HCl (NiCl2 as a triplet) (Ni(CH3CH(CH3)O)Cl as a triplet)", "note": "Its own record has doubts.", "ωB97M-V": 53.0, "PW6B95-D3(BJ)": 49.6, "PBE0-D3(BJ)": 50.3, "r²SCAN-D4": 41.8}, {"member": "PtCl2(CO)2 + CH3CH(CH3)OH → Pt(CH3CH(CH3)O)Cl(CO)2 + HCl", "ωB97M-V": 73.7, "PW6B95-D3(BJ)": 73.1, "PBE0-D3(BJ)": 75.3, "r²SCAN-D4": 64.9}, {"member": "ReCl5 + CH3CH(CH3)OH → Re(CH3CH(CH3)O)Cl4 + HCl (ReCl5 as a triplet) (Re(CH3CH(CH3)O)Cl4 as a triplet)", "note": "Its own record has doubts.", "ωB97M-V": -39.9, "PW6B95-D3(BJ)": -33.0, "PBE0-D3(BJ)": -32.1, "r²SCAN-D4": -37.3}, {"member": "RhCl(CO)2 + CH3CH(CH3)OH → Rh(CH3CH(CH3)O)(CO)2 + HCl", "ωB97M-V": 48.6, "PW6B95-D3(BJ)": 48.7, "PBE0-D3(BJ)": 48.5, "r²SCAN-D4": 36.5}, {"member": "RhCl(PF3)2 + CH3CH(CH3)OH → Rh(CH3CH(CH3)O)(PF3)2 + HCl", "note": "Its own record has doubts.", "ωB97M-V": 53.4, "PW6B95-D3(BJ)": 53.4, "PBE0-D3(BJ)": 51.9, "r²SCAN-D4": 41.4}, {"member": "RhCl3 + CH3CH(CH3)OH → Rh(CH3CH(CH3)O)Cl2 + HCl", "note": "Its own record has doubts.", "ωB97M-V": 8.5, "PW6B95-D3(BJ)": 6.5, "PBE0-D3(BJ)": 4.3, "r²SCAN-D4": -10.6}, {"member": "RuCl4 + CH3CH(CH3)OH → Ru(CH3CH(CH3)O)Cl3 + HCl", "note": "Its own record has doubts.", "ωB97M-V": 6.6, "PW6B95-D3(BJ)": 12.2, "PBE0-D3(BJ)": 13.2, "r²SCAN-D4": 7.4}, {"member": "ScCl3 + CH3CH(CH3)OH → Sc(CH3CH(CH3)O)Cl2 + HCl", "note": "Its own record has doubts.", "ωB97M-V": 6.9, "PW6B95-D3(BJ)": 8.5, "PBE0-D3(BJ)": 10.3, "r²SCAN-D4": 9.0}, {"member": "SiCl4 + CH3CH(CH3)OH → SiCl3OCH(CH3)2 + HCl", "note": "Its own record has doubts.", "ωB97M-V": -34.2, "PW6B95-D3(BJ)": -31.3, "PBE0-D3(BJ)": -27.6, "r²SCAN-D4": -32.7}, {"member": "SiH2Cl2 + CH3CH(CH3)OH → SiH2ClOCH(CH3)2 + HCl", "ωB97M-V": -17.8, "PW6B95-D3(BJ)": -15.4, "PBE0-D3(BJ)": -11.6, "r²SCAN-D4": -16.1}, {"member": "SiHCl3 + CH3CH(CH3)OH → SiHCl2OCH(CH3)2 + HCl", "ωB97M-V": -30.2, "PW6B95-D3(BJ)": -27.5, "PBE0-D3(BJ)": -23.6, "r²SCAN-D4": -28.2}, {"member": "SnCl2 + CH3CH(CH3)OH → Sn(CH3CH(CH3)O)Cl + HCl", "ωB97M-V": 47.1, "PW6B95-D3(BJ)": 50.7, "PBE0-D3(BJ)": 52.6, "r²SCAN-D4": 46.7}, {"member": "SnCl4 + CH3CH(CH3)OH → Sn(CH3CH(CH3)O)Cl3 + HCl", "ωB97M-V": 44.4, "PW6B95-D3(BJ)": 46.9, "PBE0-D3(BJ)": 49.2, "r²SCAN-D4": 43.0}, {"member": "TaCl5 + CH3CH(CH3)OH → Ta(CH3CH(CH3)O)Cl4 + HCl", "note": "Its own record has doubts.", "ωB97M-V": -45.9, "PW6B95-D3(BJ)": -38.6, "PBE0-D3(BJ)": -37.0, "r²SCAN-D4": -39.7}, {"member": "Ti(CH3)Cl3 + CH3CH(CH3)OH → Ti(CH3CH(CH3)O)(CH3)Cl2 + HCl", "ωB97M-V": -14.9, "PW6B95-D3(BJ)": -11.3, "PBE0-D3(BJ)": -11.1, "r²SCAN-D4": -12.8}, {"member": "TiCl4 + CH3CH(CH3)OH → Ti(CH3CH(CH3)O)Cl3 + HCl", "ωB97M-V": -29.2, "PW6B95-D3(BJ)": -24.2, "PBE0-D3(BJ)": -23.7, "r²SCAN-D4": -23.9}, {"member": "VCl4 + CH3CH(CH3)OH → V(CH3CH(CH3)O)Cl3 + HCl", "ωB97M-V": -32.4, "PW6B95-D3(BJ)": -25.2, "PBE0-D3(BJ)": -25.4, "r²SCAN-D4": -27.0}, {"member": "VOCl3 + CH3CH(CH3)OH → VO(CH3CH(CH3)O)Cl2 + HCl", "ωB97M-V": -30.9, "PW6B95-D3(BJ)": -26.5, "PBE0-D3(BJ)": -26.4, "r²SCAN-D4": -30.5}, {"member": "WCl5 + CH3CH(CH3)OH → W(CH3CH(CH3)O)Cl4 + HCl", "note": "Its own record has doubts.", "ωB97M-V": -60.8, "PW6B95-D3(BJ)": -51.3, "PBE0-D3(BJ)": -50.0, "r²SCAN-D4": -52.3}, {"member": "WCl6 + CH3CH(CH3)OH → W(CH3CH(CH3)O)Cl5 + HCl", "ωB97M-V": -74.9, "PW6B95-D3(BJ)": -63.2, "PBE0-D3(BJ)": -62.9, "r²SCAN-D4": -64.3}, {"member": "WO2Cl2 + CH3CH(CH3)OH → WO2(CH3CH(CH3)O)Cl + HCl", "ωB97M-V": -12.0, "PW6B95-D3(BJ)": -9.3, "PBE0-D3(BJ)": -7.4, "r²SCAN-D4": -10.1}, {"member": "WOCl4 + CH3CH(CH3)OH → WO(CH3CH(CH3)O)Cl3 + HCl", "note": "Its own record has doubts.", "ωB97M-V": -42.7, "PW6B95-D3(BJ)": -36.7, "PBE0-D3(BJ)": -35.0, "r²SCAN-D4": -38.7}, {"member": "YCl3 + CH3CH(CH3)OH → Y(CH3CH(CH3)O)Cl2 + HCl", "note": "Its own record has doubts.", "ωB97M-V": 27.0, "PW6B95-D3(BJ)": 27.9, "PBE0-D3(BJ)": 30.2, "r²SCAN-D4": 28.4}, {"member": "ZnCl2 + CH3CH(CH3)OH → Zn(CH3CH(CH3)O)Cl + HCl", "ωB97M-V": 85.6, "PW6B95-D3(BJ)": 86.2, "PBE0-D3(BJ)": 86.8, "r²SCAN-D4": 79.2}, {"member": "ZrCl4 + CH3CH(CH3)OH → Zr(CH3CH(CH3)O)Cl3 + HCl", "ωB97M-V": -14.7, "PW6B95-D3(BJ)": -10.8, "PBE0-D3(BJ)": -9.2, "r²SCAN-D4": -10.0}], "agreement": {"margin": 4.0, "all methods": {"on_each_member's_sign": {"agree": 40, "disagree": 1, "too_close_to_tell": 2}, "on_each_pair's_order": {"agree": 818, "disagree": 5, "too_close_to_tell": 80}}, "PW6B95-D3(BJ) against ωB97M-V": {"on_each_member's_sign": {"agree": 41, "disagree": 0, "too_close_to_tell": 2}, "on_each_pair's_order": {"agree": 838, "disagree": 0, "too_close_to_tell": 65}, "mean_difference": 3.25, "mean_absolute_difference_as_percent_of_the_mean_size": 9.0, "mean_absolute_difference_in_changes_between_members_as_percent_of_their_mean_size": 7.0}, "PBE0-D3(BJ) against ωB97M-V": {"on_each_member's_sign": {"agree": 41, "disagree": 0, "too_close_to_tell": 2}, "on_each_pair's_order": {"agree": 837, "disagree": 0, "too_close_to_tell": 66}, "mean_difference": 4.81, "mean_absolute_difference_as_percent_of_the_mean_size": 12.9, "mean_absolute_difference_in_changes_between_members_as_percent_of_their_mean_size": 7.4}, "r²SCAN-D4 against ωB97M-V": {"on_each_member's_sign": {"agree": 41, "disagree": 1, "too_close_to_tell": 1}, "on_each_pair's_order": {"agree": 825, "disagree": 5, "too_close_to_tell": 73}, "mean_difference": -0.616, "mean_absolute_difference_as_percent_of_the_mean_size": 13.9, "mean_absolute_difference_in_changes_between_members_as_percent_of_their_mean_size": 14.2}}}, {"quantity": "the enthalpy of the fastest path's highest saddle over the free reactants at 298 K, in kJ/mol", "methods_and_checks": ["Single points in def2-TZVPD in PySCF, on ωB97X-D3(BJ) structures (or in a few cases ωB97X-V's) that the learned potential OrbMol-v2 proposed, with harmonic thermal terms. Each is one reaction of free molecules in the gas, which was listed by rule, and the pair may react faster in another way. Against measurements on small molecules, ωB97M-V missed three of our five marks. Its reaction enthalpies are off by 7 kJ/mol on average (8%) in 27 cases with no transition metal, which passed, and by 20 (24%) in 14 with one, which missed. Its 16 rates of abstraction are off threefold on average, which passed. Its 12 other rates are off twentyfold, and their changes between like cases by 106%, which missed. The worst are its only two of transition metals: Ti(NMe2)4 with NH3 is ten million times too slow, for no known reason, and Fe(CO)4 with H2, which changes spin, 20,000 times too fast. Its 20 activation energies are off by 7 kJ/mol (42%), which missed. In that order CCSD(T), which lacks that Ti case, is off by 6%, 16%, elevenfold, eightfold and 21%. Four more cases have no calculated rate. Nearly all the rates are of silanes and germanes, and none is of Mo, W, Ru, Rh or Ir, nor of an exchange between centres, a silylation, an addition to an oxo or a transfer of O."], "members": [{"member": "BCl3 + CH3CH(CH3)OH → BCl2OCH(CH3)2 + HCl", "ωB97M-V": 12.8, "PW6B95-D3(BJ)": 17.4, "PBE0-D3(BJ)": 7.5, "r²SCAN-D4": 2.1}, {"member": "CrO2Cl2 + CH3CH(CH3)OH → CrO2(CH3CH(CH3)O)Cl + HCl", "ωB97M-V": 48.2, "PW6B95-D3(BJ)": 50.4, "PBE0-D3(BJ)": 41.8, "r²SCAN-D4": 30.8}, {"member": "GeCl4 + CH3CH(CH3)OH → GeCl3OCH(CH3)2 + HCl", "ωB97M-V": 56.6, "PW6B95-D3(BJ)": 60.2, "PBE0-D3(BJ)": 53.0, "r²SCAN-D4": 46.0}, {"member": "HfCl4 + CH3CH(CH3)OH → Hf(CH3CH(CH3)O)Cl3 + HCl", "ωB97M-V": -9.9, "PW6B95-D3(BJ)": -5.2, "PBE0-D3(BJ)": -10.8, "r²SCAN-D4": -16.3}, {"member": "MoCl4 + CH3CH(CH3)OH → Mo(CH3CH(CH3)O)Cl3 + HCl (MoCl4 as a triplet) (Mo(CH3CH(CH3)O)Cl3 as a triplet)", "note": "Its own record has doubts.", "ωB97M-V": -14.7, "PW6B95-D3(BJ)": -6.9, "PBE0-D3(BJ)": -15.4, "r²SCAN-D4": -19.5}, {"member": "MoCl5 + CH3CH(CH3)OH → Mo(CH3CH(CH3)O)Cl4 + HCl", "ωB97M-V": -10.3, "PW6B95-D3(BJ)": -6.3, "PBE0-D3(BJ)": -12.8, "r²SCAN-D4": -22.2}, {"member": "MoO2Cl2 + CH3CH(CH3)OH → MoO2(CH3CH(CH3)O)Cl + HCl", "ωB97M-V": 17.9, "PW6B95-D3(BJ)": 22.1, "PBE0-D3(BJ)": 13.6, "r²SCAN-D4": 6.3}, {"member": "MoOCl3 + CH3CH(CH3)OH → MoO(CH3CH(CH3)O)Cl2 + HCl", "note": "Its own record has doubts.", "ωB97M-V": -26.6, "PW6B95-D3(BJ)": -20.5, "PBE0-D3(BJ)": -26.1, "r²SCAN-D4": -30.2}, {"member": "MoOCl4 + CH3CH(CH3)OH → MoO(CH3CH(CH3)O)Cl3 + HCl", "ωB97M-V": -6.7, "PW6B95-D3(BJ)": -2.9, "PBE0-D3(BJ)": -9.2, "r²SCAN-D4": -18.4}, {"member": "NbCl5 + CH3CH(CH3)OH → Nb(CH3CH(CH3)O)Cl4 + HCl", "note": "Its own record has doubts.", "ωB97M-V": -14.8, "PW6B95-D3(BJ)": -10.0, "PBE0-D3(BJ)": -15.1, "r²SCAN-D4": -23.1}, {"member": "PtCl2(CO)2 + CH3CH(CH3)OH → Pt(CH3CH(CH3)O)Cl(CO)2 + HCl", "ωB97M-V": 79.2, "PW6B95-D3(BJ)": 88.1, "PBE0-D3(BJ)": 90.3, "r²SCAN-D4": 90.3}, {"member": "ReCl5 + CH3CH(CH3)OH → Re(CH3CH(CH3)O)Cl4 + HCl (ReCl5 as a triplet) (Re(CH3CH(CH3)O)Cl4 as a triplet)", "note": "Its own record has doubts.", "ωB97M-V": -9.6, "PW6B95-D3(BJ)": -3.4, "PBE0-D3(BJ)": -9.6, "r²SCAN-D4": -25.1}, {"member": "RhCl(CO)2 + CH3CH(CH3)OH → Rh(CH3CH(CH3)O)(CO)2 + HCl", "ωB97M-V": 20.8, "PW6B95-D3(BJ)": 28.8, "PBE0-D3(BJ)": 20.4, "r²SCAN-D4": 12.1}, {"member": "RuCl4 + CH3CH(CH3)OH → Ru(CH3CH(CH3)O)Cl3 + HCl", "note": "Its own record has doubts.", "ωB97M-V": 0.1, "PW6B95-D3(BJ)": 6.5, "PBE0-D3(BJ)": -1.7, "r²SCAN-D4": -8.1}, {"member": "SiCl4 + CH3CH(CH3)OH → SiCl3OCH(CH3)2 + HCl", "note": "Its own record has doubts.", "ωB97M-V": 53.0, "PW6B95-D3(BJ)": 54.4, "PBE0-D3(BJ)": 50.1, "r²SCAN-D4": 47.0}, {"member": "SiH2Cl2 + CH3CH(CH3)OH → SiH2ClOCH(CH3)2 + HCl", "ωB97M-V": 24.4, "PW6B95-D3(BJ)": 26.1, "PBE0-D3(BJ)": 21.0, "r²SCAN-D4": 17.8}, {"member": "SiHCl3 + CH3CH(CH3)OH → SiHCl2OCH(CH3)2 + HCl", "ωB97M-V": 36.7, "PW6B95-D3(BJ)": 39.1, "PBE0-D3(BJ)": 34.4, "r²SCAN-D4": 31.2}, {"member": "SnCl4 + CH3CH(CH3)OH → Sn(CH3CH(CH3)O)Cl3 + HCl", "ωB97M-V": 37.8, "PW6B95-D3(BJ)": 41.1, "PBE0-D3(BJ)": 33.5, "r²SCAN-D4": 24.1}, {"member": "TaCl5 + CH3CH(CH3)OH → Ta(CH3CH(CH3)O)Cl4 + HCl", "note": "Its own record has doubts.", "ωB97M-V": -20.6, "PW6B95-D3(BJ)": -15.7, "PBE0-D3(BJ)": -19.9, "r²SCAN-D4": -27.2}, {"member": "Ti(CH3)Cl3 + CH3CH(CH3)OH → Ti(CH3CH(CH3)O)(CH3)Cl2 + HCl", "ωB97M-V": 9.1, "PW6B95-D3(BJ)": 11.0, "PBE0-D3(BJ)": 3.6, "r²SCAN-D4": -1.9}, {"member": "TiCl4 + CH3CH(CH3)OH → Ti(CH3CH(CH3)O)Cl3 + HCl", "ωB97M-V": 10.5, "PW6B95-D3(BJ)": 12.3, "PBE0-D3(BJ)": 4.5, "r²SCAN-D4": -0.6}, {"member": "VCl4 + CH3CH(CH3)OH → V(CH3CH(CH3)O)Cl3 + HCl", "ωB97M-V": 5.7, "PW6B95-D3(BJ)": 6.7, "PBE0-D3(BJ)": -0.5, "r²SCAN-D4": -6.2}, {"member": "VOCl3 + CH3CH(CH3)OH → VO(CH3CH(CH3)O)Cl2 + HCl", "ωB97M-V": 28.1, "PW6B95-D3(BJ)": 29.6, "PBE0-D3(BJ)": 21.7, "r²SCAN-D4": 12.8}, {"member": "WCl5 + CH3CH(CH3)OH → W(CH3CH(CH3)O)Cl4 + HCl", "note": "Its own record has doubts.", "ωB97M-V": -22.4, "PW6B95-D3(BJ)": -16.4, "PBE0-D3(BJ)": -22.3, "r²SCAN-D4": -29.7}, {"member": "WCl6 + CH3CH(CH3)OH → W(CH3CH(CH3)O)Cl5 + HCl", "ωB97M-V": 54.4, "PW6B95-D3(BJ)": 63.2, "PBE0-D3(BJ)": 60.6, "r²SCAN-D4": 53.8}, {"member": "WO2Cl2 + CH3CH(CH3)OH → WO2(CH3CH(CH3)O)Cl + HCl", "ωB97M-V": 9.1, "PW6B95-D3(BJ)": 12.7, "PBE0-D3(BJ)": 5.2, "r²SCAN-D4": -1.7}, {"member": "WOCl4 + CH3CH(CH3)OH → WO(CH3CH(CH3)O)Cl3 + HCl", "note": "Its own record has doubts.", "ωB97M-V": -14.5, "PW6B95-D3(BJ)": -8.7, "PBE0-D3(BJ)": -15.7, "r²SCAN-D4": -23.1}, {"member": "ZrCl4 + CH3CH(CH3)OH → Zr(CH3CH(CH3)O)Cl3 + HCl", "ωB97M-V": -8.5, "PW6B95-D3(BJ)": -3.2, "PBE0-D3(BJ)": -9.8, "r²SCAN-D4": -15.0}], "agreement": {"margin": 4.0, "all methods": {"on_each_member's_sign": {"agree": 19, "disagree": 2, "too_close_to_tell": 7}, "on_each_pair's_order": {"agree": 331, "disagree": 1, "too_close_to_tell": 46}}, "PW6B95-D3(BJ) against ωB97M-V": {"on_each_member's_sign": {"agree": 24, "disagree": 0, "too_close_to_tell": 4}, "on_each_pair's_order": {"agree": 337, "disagree": 0, "too_close_to_tell": 41}, "mean_difference": 4.45, "mean_absolute_difference_as_percent_of_the_mean_size": 18.8, "mean_absolute_difference_in_changes_between_members_as_percent_of_their_mean_size": 8.2}, "PBE0-D3(BJ) against ωB97M-V": {"on_each_member's_sign": {"agree": 25, "disagree": 0, "too_close_to_tell": 3}, "on_each_pair's_order": {"agree": 343, "disagree": 0, "too_close_to_tell": 35}, "mean_difference": -1.91, "mean_absolute_difference_as_percent_of_the_mean_size": 13.7, "mean_absolute_difference_in_changes_between_members_as_percent_of_their_mean_size": 12.1}, "r²SCAN-D4 against ωB97M-V": {"on_each_member's_sign": {"agree": 22, "disagree": 1, "too_close_to_tell": 5}, "on_each_pair's_order": {"agree": 335, "disagree": 1, "too_close_to_tell": 42}, "mean_difference": -8.56, "mean_absolute_difference_as_percent_of_the_mean_size": 39.5, "mean_absolute_difference_in_changes_between_members_as_percent_of_their_mean_size": 17.3}}}]}